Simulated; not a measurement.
{"formula": "CaIn2O4", "space_group": "Cmcm", "property": "effective masses", "method": {"name": "r²SCAN without spin–orbit coupling or phonons, as the bare bands' conductivity masses, averaged over each edge's carriers at 300 K", "program": "The DFT code and BoltzTraP2 26.3.1", "known_error": "In our tests against HSE06 with spin–orbit coupling, r²SCAN's mean masses were 8% off for the electrons of 12 semiconductors and 13% off for the holes of nine, which were mostly too light."}, "notes": ["A carrier's mass is the harmonic mean over directions.", "The distance to the next band is the least at one k-point, among the states within 0.1 eV of the edge.", "Coordinates of k are in the reciprocal axes of the conventional cell.", "The remaining notes are on the crystal's structure and ground state.", "The gap of an oxide of Zn, Cd, In or tetravalent Sn in r²SCAN is often half the real one."], "caution": "The crystal's structure or ground state is in some doubt; see the notes after the results.", "structure": {"cell": {"a": 3.201, "b": 10.573, "c": 10.459}, "sites": [["Ca", "4c", 0, 0.1118, 0.25], ["In", "8f", 0, 0.3659, 0.0725], ["O", "4a", 0, 0, 0], ["O", "4c", 0, 0.4568, 0.25], ["O", "8f", 0, 0.2727, 0.6125]], "relaxed_in": "r²SCAN", "starting_structure": "a guess, made by putting other elements into another crystal's structure, and relaxing or resizing it with learned potentials"}, "values": {"electron_mass_mₑ": 0.27, "electron_masses_by_direction_mₑ": {"along c": 0.26, "along a": 0.28, "along b": 0.29}, "electron_density_of_states_mass_mₑ": 0.27, "effective_density_of_conduction_states_at_300_K_per_cm3": 3.5e+18, "conduction_bottom_at": "Γ", "distance_to_the_next_conduction_band_eV": 1.84, "hole_mass_mₑ": 2.4, "hole_masses_by_direction_mₑ": {"along c": 0.96, "along a": 7.0, "along b": 12}, "hole_density_of_states_mass_mₑ": 5.3, "effective_density_of_valence_states_at_300_K_per_cm3": 3.1e+20, "valence_top_at": "zone-boundary point k = (0, 1, 0)", "distance_to_the_next_valence_band_eV": 0.08}, "ground_state": {"method": "r²SCAN", "program": "dft", "energy_above_hull_meV_per_atom": 14, "magnetic_order": "none"}, "notes_on_the_results": {"notes": ["The remaining notes are on the crystal's structure and ground state.", "The crystal lies 14 meV per atom above another structure of this formula, one built by analogy with a form of SrIn₂O₄, in space group Pnma."]}, "run_times": {"this_property": ["r²SCAN single point with band energies, 2 runs (14 atoms, 80 k-points): 12 s (bands at 77 k-points) and 16 s (bands at 68 k-points) on 4 vCPUs (AMD EPYC).", "r²SCAN single point with band energies, 4 runs (14 atoms, 80 k-points): from 9 s to 17 s (both of those: bands at 320 k-points) on 16 vCPUs (AMD EPYC), summing to 49 s.", "BoltzTraP2, band interpolation and Boltzmann transport (14 atoms, 7 bands, 648 irreducible k-points): 26 s on 4 vCPUs (Intel Xeon).", "Together these used 17 vCPU-minutes."]}}